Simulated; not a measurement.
{"series": "Local modes of O_C–O_C in 4H-SiC, by charge", "what_changes": "the charge", "about": "These values are gathered from the members' own records, and the series may have further members that aren't given here. A pair of members is compared in the methods that have both. The methods disagree on it if two put it in opposite orders, each by more than any stated margin, and it's otherwise too close to tell if one is within that margin. Signs are counted likewise. A percentage is null where the mean size is within the margin. Agreement between methods doesn't show that they're right.", "quantities": [{"quantity": "the harmonic wavenumber of the highest local vibrational mode of the defect's light atoms and their neighbours, in cm⁻¹", "methods_and_checks": ["Plane-wave PAW DFT in VASP, by finite displacements, in cells of 64 to 224 sites. Each method relaxes the defect itself, on one fixed lattice. A mode counts as local only outside the host's phonon bands, so a defect with none may still vibrate faster than one whose mode lies in a gap between them. Another method's value is for the mode that is highest in r²SCAN, though it may not be that method's own highest. It's r²SCAN's value times their ratio, which may be from a smaller cell or fewer k-points. A small v is a vacancy. For modes of heavier atoms, r²SCAN passed a check against 45 measured lines in semiconductors, with none in an oxide. It found no mode for one. Its harmonic values of the rest were 2.0% off on average and 9% at worst, and its changes between defects in one host were 8% off, with the right sign in 269 of the 270 that were over 3%. HSE06 was about 2% off, and PBEsol and RPBE 3 to 4% too low."], "members": [{"member": "-1", "note": "In r²SCAN it lies in the gap between the host's phonon bands, from 627 to 740 cm⁻¹. The light atom with the largest share is O (18%), which is nearest to Si at 1.75 Å and Si at 1.79 Å. The defect has another mode, which lies higher and above the bands, but has no value here.", "r²SCAN": 683.0, "HSE06": 688.0, "PBEsol": 678.0, "RPBE": 679.0}, {"member": "0", "note": "In r²SCAN it lies 5% above the host's phonon bands, but so near them that the longest longitudinal optical waves, which the cell lacks, may reach it. The light atom with the largest share is O (28%), which is nearest to Si at 1.67 Å and Si at 1.71 Å.", "r²SCAN": 1001.0, "HSE06": 1007.0, "PBEsol": 975.0, "RPBE": 979.0}, {"member": "+2", "note": "In r²SCAN no such mode was found."}], "agreement": {"margin": 10.0, "all methods": {"on_each_member's_sign": {"agree": 2, "disagree": 0}, "on_each_pair's_order": {"agree": 1, "disagree": 0}}, "HSE06 against r²SCAN": {"on_each_member's_sign": {"agree": 2, "disagree": 0}, "on_each_pair's_order": {"agree": 1, "disagree": 0}, "mean_difference": 5.5, "mean_absolute_difference_as_percent_of_the_mean_size": 0.7, "mean_absolute_difference_in_changes_between_members_as_percent_of_their_mean_size": 0.3}, "PBEsol against r²SCAN": {"on_each_member's_sign": {"agree": 2, "disagree": 0}, "on_each_pair's_order": {"agree": 1, "disagree": 0}, "mean_difference": -15.5, "mean_absolute_difference_as_percent_of_the_mean_size": 1.8, "mean_absolute_difference_in_changes_between_members_as_percent_of_their_mean_size": 6.6}, "RPBE against r²SCAN": {"on_each_member's_sign": {"agree": 2, "disagree": 0}, "on_each_pair's_order": {"agree": 1, "disagree": 0}, "mean_difference": -13.0, "mean_absolute_difference_as_percent_of_the_mean_size": 1.5, "mean_absolute_difference_in_changes_between_members_as_percent_of_their_mean_size": 5.7}}}]}